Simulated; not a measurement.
{"material": "Fm-3m Li₂S(110) on R-3 CaSnF₆(01-12)", "family": "junctions of semiconductors and insulators", "design": {"substrate": "CaSnF6", "film": "Li2S", "fit": 1}, "method": "One abrupt interface between two stoichiometric slabs in vacuum, at 0 K, with the film strained to the substrate. Indices are on the axes of each space group's standard setting. Each crystal was relaxed beforehand in r²SCAN+rVV10 in VASP. The learned potential PET-MAD ranked its faces and endings, and with D3 chose the arrangement, and but for magnetic metals and some other magnets set the film's thinning and inner displacements and each slab's far face, which DFT holds as they are. r²SCAN+rVV10 in our DFT code (PAW, 480 eV, dipole correction) relaxed up to 6 Å on each side of the interface, and the same atoms of each slab alone, for up to three pairs of endings. The values are those of the pair with the highest work of separation less the cost of its two cuts, which is the potential's less what the bare slabs gain in DFT. Band edges are those of the unstrained bulk crystals in HSE06, plus any spin–orbit shift from r²SCAN in VASP, lined up by the atoms' potentials in each slab's middle, and followed to the interface along any field there.", "check_against_measurements": {"summary": "The valence offsets were compared with published measurements on 103 pairs, whatever face was measured, and the conduction offsets on 40, many of them derived from measured gaps. They were 0.91 and 0.93 eV off (root mean square). Half of the valence offsets were within 0.38 eV, but 19 missed by over 1 eV, and the worst by 3.9 eV. Sorted afterwards, those with a face that is said to be made neutral by a partly filled plane, or with a warning of a field, did no better than predicting no change, and those with a gap of over 6 eV were about 1.2 eV off. The work and the dipole are unchecked. About a fifth of the library was added after this comparison: most of its magnets, ordered alloys and semimetals, every crystal of over 24 atoms, and those with Pr, Nd or a noble gas.", "properties": {"valence offset": {"bar": "missed, with a mean error in a change of 0.92 eV, against a bar of 0.35 and 1.76 for predicting no change", "least_change_taken_as_resolved": "0.95 eV"}, "conduction offset": {"bar": "missed, with a mean error in a change of 0.70 eV, against a bar of 0.35 and 1.42 for predicting no change", "least_change_taken_as_resolved": "0.95 eV"}}}, "known_limit": "Our DFT code often warns that a k-mesh, which is shifted off Γ, lacks the crystal's symmetry. For 107 bulk crystals with that warning, the HSE06 gaps were within 0.1 eV of VASP's. Its effect on the slabs is untested.", "warnings": ["Nothing tests how far the two crystals would react in time, or whether this interface could be grown. Other faces, endings or oxygen contents can give very different values."], "caution": "Some of these results are doubtful; see the notes after them.", "substrate": {"formula": "CaSnF6", "space_group": "R-3", "lattice_lengths_A": [5.176, 5.176, 15.222], "face": "(01-12)", "cells_in_the_ending": 1, "outer_planes_before_relaxing": "F, F₂ at 1.2 Å, CaSn at 1.8 Å, F₂ at 2.4 Å (the cut goes through a plane of F₂, and leaves it partly filled, with F)", "on_the_relaxed_bare_face": "each element's outermost atom lies at a depth of 0.0 Å for F, 1.7 Å for Ca and 1.7 Å for Sn", "hse06_gap_eV": 7.97, "r2scan_rvv10_gap_without_spin_orbit_coupling_eV": 6.47, "spin_orbit_coupling_included": true, "bare_ionisation_energy_eV": 11.12, "bare_electron_affinity_eV": 3.15}, "film": {"formula": "Li2S", "space_group": "Fm-3m", "lattice_lengths_A": [5.66, 5.66, 5.66], "face": "(110)", "cells_in_the_ending": 1, "outer_planes_before_relaxing": "Li₂S, Li₂S at 2.0 Å", "on_the_relaxed_bare_face": "each element's outermost atom lies at a depth of 0.0 Å for S and 0.0 Å for Li", "note": "The lattice lengths are the unstrained crystal's, and the bare levels the strained film's.", "hse06_gap_eV": 4.32, "r2scan_rvv10_gap_without_spin_orbit_coupling_eV": 3.8, "spin_orbit_coupling_included": false, "bare_ionisation_energy_eV": 6.01, "bare_electron_affinity_eV": 1.68}, "fit": "4 cells of Li₂S(110) on 3 of CaSnF₆(01-12), with [001] along [01-1-1], in 91.4 Å² and 228 atoms; the film is strained by +4.0% and −3.0% in the plane and −0.1% along its normal", "values": {"valence_offset_eV": 5.26, "conduction_offset_eV": 1.61, "work_of_separation_J_per_m2": 0.8, "shortest_distance_across_A": 1.94, "interface_dipole_eV": 0.15, "alignment": "staggered (type II), with the lower conduction edge in CaSnF₆ and the higher valence edge in Li₂S"}, "standard_errors": {}, "definitions": {"valence_offset_eV": "The film's valence edge less the substrate's.", "conduction_offset_eV": "The film's conduction edge less the substrate's.", "work_of_separation_J_per_m2": "The energy to part the interface into two relaxed slabs, with the film still strained.", "shortest_distance_across_A": "The shortest distance between an atom of the substrate and one of the film.", "interface_dipole_eV": "How far joining raises the film's levels against the substrate's, from where a common vacuum level puts them."}, "search": ["the learned potential PET-MAD, with D3's dispersion, relaxed 32 placings, and has a work of separation of 1.04 J/m² for this one", "CaSnF₆ ends, before relaxing and in one cell of its face, in F, F₂ at 1.2 Å, CaSn at 1.8 Å, F₂ at 2.4 Å (the cut goes through a plane of F₂, and leaves it partly filled, with F)", "Li₂S ends, before relaxing and in one cell of its face, in Li₂S, Li₂S at 2.0 Å"], "other_endings": [], "bonding": "shortest distance across 1.94 Å (Li–F, the film's atom first); contacts within 1.17 times their covalent radii and 0.7 Å of both atoms' shortest: Li–F 7.7 per nm² at 1.94–2.16 Å, S–Ca 3.3 per nm² at 2.81–2.91 Å", "structure": {"cell_A": [[0.0, 5.889, 0.0], [-15.529, 0.0, 0.0], [0.0, 0.0, 50.4]], "symbols": "F F F Ca Sn F F F F F F Ca Sn F F F F F F Ca Sn F F F F F F Ca Sn F F F F F F Ca Sn F F F F F F Ca Sn F F F F F F Ca Sn F F F F F F Ca Sn F F F F F F Ca Sn F F F F F F Ca Sn F F F F F F Ca Sn F F F F F F Ca Sn F F F F F F Ca Sn F F F F F F Ca Sn F F F F F F Ca Sn F F F Li Li S Li Li S Li Li S Li Li S Li Li S Li Li S Li Li S Li Li S Li Li S Li Li S Li Li S Li Li S Li Li S Li Li S Li Li S Li Li S Li Li S Li Li S Li Li S Li Li S Li Li S Li Li S Li Li S Li Li S Li Li S Li Li S Li Li S Li Li S Li Li S Li Li S Li Li S Li Li S Li Li S Li Li S Li Li S Li Li S", "substrate_atoms": 120, "positions_from_the_learned_potential_A": [[-6.84, 5.85, 7.21], [-8.59, 3.86, 8.32], [-9.32, 0.7, 8.39], [-10.29, 2.58, 9.01], [-7.7, 5.56, 8.89], [-6.17, 4.45, 9.52], [-6.91, 1.38, 9.55], [-8.47, 5.27, 10.7], [-9.54, 2.3, 11.06], [-5.98, 0.3, 12.24], [-6.76, 3.02, 12.25], [-7.76, 4.95, 12.84], [-10.35, 2.01, 12.84], [-8.76, 1.0, 13.43], [-9.55, 3.71, 13.43], [-5.97, 1.7, 14.62], [-6.97, 4.59, 14.91], [-8.57, 2.58, 16.1], [-9.36, 5.29, 16.11], [-10.35, 1.34, 16.7], [-7.76, 4.28, 16.7], [-6.17, 3.27, 17.29], [-6.96, 0.1, 17.29], [-8.56, 3.98, 18.48], [-9.56, 0.97, 18.78], [-5.98, 4.85, 19.97], [-6.77, 1.68, 19.97], [-7.76, 3.61, 20.56], [-10.35, 0.67, 20.56], [-8.78, 5.53, 21.2], [-9.53, 2.35, 21.22], [-5.95, 0.39, 22.38], [-6.87, 3.22, 22.56], [-8.51, 1.21, 23.86], [-9.32, 3.87, 23.85], [-10.25, 5.84, 24.45], [-7.67, 2.91, 24.31], [-6.08, 1.93, 24.94], [-6.93, 4.66, 24.92], [-8.14, 2.82, 26.23], [-1.66, 5.85, 7.21], [-3.41, 3.86, 8.32], [-4.14, 0.7, 8.39], [-5.11, 2.58, 9.01], [-2.53, 5.56, 8.89], [-0.99, 4.45, 9.52], [-1.74, 1.38, 9.55], [-3.29, 5.27, 10.7], [-4.36, 2.3, 11.06], [-0.8, 0.3, 12.24], [-1.59, 3.02, 12.25], [-2.59, 4.95, 12.84], [-5.18, 2.01, 12.84], [-3.58, 1.0, 13.43], [-4.38, 3.71, 13.43], [-0.79, 1.7, 14.62], [-1.79, 4.59, 14.91], [-3.39, 2.58, 16.1], [-4.18, 5.29, 16.11], [-5.18, 1.34, 16.7], [-2.59, 4.28, 16.7], [-0.99, 3.27, 17.29], [-1.79, 0.1, 17.29], [-3.38, 3.98, 18.48], [-4.38, 0.97, 18.78], [-0.8, 4.85, 19.97], [-1.6, 1.68, 19.97], [-2.59, 3.61, 20.56], [-5.18, 0.67, 20.56], [-3.61, 5.52, 21.22], [-4.33, 2.33, 21.23], [-0.77, 0.39, 22.38], [-1.73, 3.24, 22.57], [-3.29, 1.19, 23.88], [-4.35, 3.81, 23.7], [-5.08, 5.84, 24.41], [-2.66, 3.0, 24.27], [-0.96, 2.28, 24.97], [-2.19, 4.85, 24.73], [-3.34, 2.87, 26.14], [-12.02, 5.85, 7.21], [-13.77, 3.86, 8.32], [-14.5, 0.7, 8.39], [-15.46, 2.58, 9.01], [-12.88, 5.56, 8.89], [-11.34, 4.45, 9.52], [-12.09, 1.38, 9.55], [-13.64, 5.27, 10.7], [-14.72, 2.3, 11.06], [-11.15, 0.3, 12.24], [-11.94, 3.02, 12.25], [-12.94, 4.95, 12.84], [-15.53, 2.01, 12.84], [-13.93, 1.0, 13.43], [-14.73, 3.71, 13.43], [-11.15, 1.7, 14.62], [-12.15, 4.59, 14.91], [-13.74, 2.58, 16.1], [-14.54, 5.29, 16.11], [-15.53, 1.34, 16.7], [-12.94, 4.28, 16.7], [-11.35, 3.27, 17.29], [-12.14, 0.1, 17.29], [-13.73, 3.98, 18.48], [-14.74, 0.97, 18.78], [-11.15, 4.85, 19.97], [-11.95, 1.68, 19.97], [-12.94, 3.61, 20.56], [-15.53, 0.67, 20.56], [-13.95, 5.53, 21.18], [-14.7, 2.35, 21.21], [-11.1, 0.38, 22.4], [-12.24, 3.22, 22.82], [-13.95, 1.35, 24.06], [-14.38, 4.29, 24.18], [-0.27, 0.14, 24.56], [-12.99, 2.96, 24.6], [-11.5, 1.76, 25.26], [-11.72, 4.31, 25.32], [-13.95, 2.88, 26.35], [-7.13, 1.29, 43.16], [-7.13, 4.55, 43.16], [-5.18, 5.86, 43.19], [-5.19, 4.42, 41.24], [-5.19, 1.42, 41.24], [-7.13, 2.92, 41.31], [-7.13, 1.46, 39.26], [-7.13, 4.38, 39.26], [-9.07, 5.86, 39.24], [-9.07, 4.4, 37.27], [-5.19, 1.44, 37.27], [-7.13, 2.92, 37.27], [-7.13, 1.46, 35.27], [-7.13, 4.38, 35.27], [-5.19, 5.86, 35.28], [-5.19, 4.4, 33.28], [-9.07, 1.44, 33.28], [-7.13, 2.92, 33.28], [-7.13, 1.46, 31.22], [-7.13, 4.37, 31.22], [-5.19, 5.86, 31.29], [-5.19, 4.37, 29.2], [-5.18, 1.43, 29.22], [-7.13, 2.9, 29.24], [-7.2, 1.41, 27.17], [-7.24, 4.44, 27.02], [-5.12, 5.83, 27.28], [-11.01, 1.29, 43.16], [-11.01, 4.55, 43.16], [-9.07, 5.86, 43.19], [-9.07, 4.42, 41.24], [-9.07, 1.42, 41.24], [-11.01, 2.92, 41.31], [-11.01, 1.46, 39.26], [-11.01, 4.38, 39.26], [-12.95, 5.86, 39.24], [-12.95, 4.4, 37.27], [-9.07, 1.44, 37.27], [-11.01, 2.92, 37.27], [-11.01, 1.46, 35.27], [-11.01, 4.38, 35.27], [-9.07, 5.86, 35.28], [-9.07, 4.4, 33.28], [-12.95, 1.44, 33.28], [-11.01, 2.92, 33.28], [-10.98, 1.46, 31.26], [-10.98, 4.38, 31.25], [-9.06, 5.86, 31.26], [-9.08, 4.39, 29.17], [-9.1, 1.43, 29.18], [-11.02, 2.93, 29.25], [-11.18, 1.38, 27.25], [-11.2, 4.51, 27.29], [-9.2, 5.85, 27.19], [-14.89, 1.29, 43.16], [-14.89, 4.55, 43.16], [-12.95, 5.86, 43.19], [-12.95, 4.42, 41.24], [-12.95, 1.42, 41.24], [-14.89, 2.92, 41.31], [-14.89, 1.46, 39.26], [-14.89, 4.38, 39.26], [-1.3, 5.86, 39.24], [-1.3, 4.4, 37.27], [-12.95, 1.44, 37.27], [-14.89, 2.92, 37.27], [-14.89, 1.46, 35.27], [-14.89, 4.38, 35.27], [-12.95, 5.86, 35.28], [-12.95, 4.4, 33.28], [-1.3, 1.44, 33.28], [-14.89, 2.92, 33.28], [-14.9, 1.44, 31.32], [-14.9, 4.41, 31.33], [-12.93, 5.87, 31.38], [-12.96, 4.42, 29.4], [-12.95, 1.46, 29.4], [-14.9, 2.94, 29.44], [-14.77, 1.5, 27.46], [-14.75, 4.36, 27.42], [-13.03, 0.0, 27.58], [-3.24, 1.29, 43.16], [-3.24, 4.55, 43.16], [-1.3, 5.86, 43.19], [-1.31, 4.42, 41.24], [-1.3, 1.42, 41.24], [-3.24, 2.92, 41.31], [-3.25, 1.46, 39.26], [-3.24, 4.38, 39.26], [-5.19, 5.86, 39.24], [-5.19, 4.4, 37.27], [-1.3, 1.44, 37.27], [-3.25, 2.92, 37.27], [-3.25, 1.46, 35.27], [-3.25, 4.38, 35.27], [-1.3, 5.86, 35.28], [-1.3, 4.4, 33.28], [-5.19, 1.44, 33.28], [-3.25, 2.92, 33.28], [-3.26, 1.45, 31.27], [-3.26, 4.38, 31.26], [-1.32, 5.87, 31.34], [-1.27, 4.42, 29.32], [-1.27, 1.44, 29.33], [-3.22, 2.91, 29.33], [-3.16, 1.4, 27.33], [-3.13, 4.41, 27.29], [-1.15, 5.88, 27.38]], "relaxed_positions_A": [[-6.84, 5.85, 7.21], [-8.59, 3.86, 8.32], [-9.32, 0.7, 8.39], [-10.29, 2.58, 9.01], [-7.7, 5.56, 8.89], [-6.17, 4.45, 9.52], [-6.91, 1.38, 9.55], [-8.47, 5.27, 10.7], [-9.54, 2.3, 11.06], [-5.98, 0.3, 12.24], [-6.76, 3.02, 12.25], [-7.76, 4.95, 12.84], [-10.35, 2.01, 12.84], [-8.76, 1.0, 13.43], [-9.55, 3.71, 13.43], [-5.97, 1.7, 14.62], [-6.97, 4.59, 14.91], [-8.57, 2.58, 16.1], [-9.36, 5.29, 16.11], [-10.35, 1.34, 16.7], [-7.76, 4.28, 16.7], [-6.17, 3.27, 17.29], [-6.96, 0.1, 17.29], [-8.56, 3.98, 18.48], [-9.56, 0.97, 18.78], [-5.98, 4.85, 19.97], [-6.77, 1.68, 19.97], [-7.76, 3.61, 20.56], [-10.35, 0.67, 20.56], [-8.75, 5.55, 21.12], [-9.55, 2.37, 21.15], [-5.9, 0.36, 22.37], [-6.88, 3.2, 22.52], [-8.53, 1.26, 23.82], [-9.28, 3.92, 23.8], [-10.21, 5.86, 24.51], [-7.64, 2.94, 24.29], [-6.02, 1.96, 24.81], [-6.91, 4.7, 24.83], [-8.07, 2.82, 26.21], [-1.66, 5.85, 7.21], [-3.41, 3.86, 8.32], [-4.14, 0.7, 8.39], [-5.11, 2.58, 9.01], [-2.53, 5.56, 8.89], [-0.99, 4.45, 9.52], [-1.74, 1.38, 9.55], [-3.29, 5.27, 10.7], [-4.36, 2.3, 11.06], [-0.8, 0.3, 12.24], [-1.59, 3.02, 12.25], [-2.59, 4.95, 12.84], [-5.18, 2.01, 12.84], [-3.58, 1.0, 13.43], [-4.38, 3.71, 13.43], [-0.79, 1.7, 14.62], [-1.79, 4.59, 14.91], [-3.39, 2.58, 16.1], [-4.18, 5.29, 16.11], [-5.18, 1.34, 16.7], [-2.59, 4.28, 16.7], [-0.99, 3.27, 17.29], [-1.79, 0.1, 17.29], [-3.38, 3.98, 18.48], [-4.38, 0.97, 18.78], [-0.8, 4.85, 19.97], [-1.6, 1.68, 19.97], [-2.59, 3.61, 20.56], [-5.18, 0.67, 20.56], [-3.57, 5.55, 21.13], [-4.35, 2.36, 21.15], [-0.71, 0.37, 22.38], [-1.74, 3.16, 22.52], [-3.3, 1.23, 23.86], [-4.29, 3.87, 23.65], [-5.04, 5.85, 24.48], [-2.62, 3.01, 24.26], [-0.92, 2.27, 24.91], [-2.08, 4.87, 24.58], [-3.3, 2.92, 26.11], [-12.02, 5.85, 7.21], [-13.77, 3.86, 8.32], [-14.5, 0.7, 8.39], [-15.46, 2.58, 9.01], [-12.88, 5.56, 8.89], [-11.34, 4.45, 9.52], [-12.09, 1.38, 9.55], [-13.64, 5.27, 10.7], [-14.72, 2.3, 11.06], [-11.15, 0.3, 12.24], [-11.94, 3.02, 12.25], [-12.94, 4.95, 12.84], [-15.53, 2.01, 12.84], [-13.93, 1.0, 13.43], [-14.73, 3.71, 13.43], [-11.15, 1.7, 14.62], [-12.15, 4.59, 14.91], [-13.74, 2.58, 16.1], [-14.54, 5.29, 16.11], [-15.53, 1.34, 16.7], [-12.94, 4.28, 16.7], [-11.35, 3.27, 17.29], [-12.14, 0.1, 17.29], [-13.73, 3.98, 18.48], [-14.74, 0.97, 18.78], [-11.15, 4.85, 19.97], [-11.95, 1.68, 19.97], [-12.94, 3.61, 20.56], [-15.53, 0.67, 20.56], [-13.91, 5.56, 21.1], [-14.71, 2.37, 21.14], [-11.05, 0.36, 22.39], [-12.24, 3.22, 22.75], [-13.92, 1.36, 23.95], [-14.35, 4.3, 24.06], [-0.18, 0.14, 24.62], [-12.99, 2.97, 24.56], [-11.5, 1.77, 25.19], [-11.71, 4.33, 25.24], [-13.99, 2.89, 26.27], [-7.14, 1.3, 43.22], [-7.14, 4.56, 43.22], [-5.2, 5.87, 43.25], [-5.2, 4.43, 41.3], [-5.2, 1.43, 41.3], [-7.14, 2.93, 41.36], [-7.14, 1.47, 39.32], [-7.14, 4.39, 39.32], [-9.09, 5.87, 39.3], [-9.09, 4.41, 37.33], [-5.2, 1.44, 37.33], [-7.15, 2.93, 37.33], [-7.15, 1.47, 35.33], [-7.15, 4.39, 35.33], [-5.2, 5.87, 35.33], [-5.2, 4.41, 33.34], [-9.09, 1.44, 33.34], [-7.15, 2.93, 33.34], [-7.15, 1.47, 31.29], [-7.15, 4.37, 31.29], [-5.21, 5.87, 31.3], [-5.21, 4.39, 29.27], [-5.2, 1.44, 29.29], [-7.15, 2.92, 29.26], [-7.22, 1.42, 27.26], [-7.25, 4.41, 27.13], [-5.15, 5.84, 27.28], [-11.03, 1.3, 43.22], [-11.03, 4.56, 43.22], [-9.08, 5.87, 43.25], [-9.09, 4.43, 41.3], [-9.09, 1.43, 41.3], [-11.03, 2.93, 41.36], [-11.03, 1.47, 39.32], [-11.03, 4.39, 39.32], [-12.97, 5.87, 39.3], [-12.97, 4.41, 37.33], [-9.09, 1.44, 37.33], [-11.03, 2.93, 37.33], [-11.03, 1.47, 35.33], [-11.03, 4.39, 35.33], [-9.09, 5.87, 35.33], [-9.09, 4.41, 33.34], [-12.97, 1.44, 33.34], [-11.03, 2.93, 33.34], [-11.01, 1.47, 31.32], [-11.01, 4.39, 31.32], [-9.09, 5.87, 31.28], [-9.11, 4.4, 29.24], [-9.13, 1.44, 29.25], [-11.05, 2.94, 29.24], [-11.18, 1.4, 27.3], [-11.2, 4.5, 27.34], [-9.22, 5.86, 27.19], [-14.91, 1.3, 43.22], [-14.91, 4.56, 43.22], [-12.97, 5.87, 43.25], [-12.97, 4.43, 41.3], [-12.97, 1.43, 41.3], [-14.91, 2.93, 41.36], [-14.91, 1.47, 39.32], [-14.91, 4.39, 39.32], [-1.32, 5.87, 39.3], [-1.32, 4.41, 37.33], [-12.97, 1.44, 37.33], [-14.91, 2.93, 37.33], [-14.91, 1.47, 35.33], [-14.91, 4.39, 35.33], [-12.97, 5.87, 35.33], [-12.97, 4.41, 33.34], [-1.32, 1.44, 33.34], [-14.91, 2.93, 33.34], [-14.91, 1.46, 31.37], [-14.91, 4.4, 31.38], [-12.96, 5.88, 31.39], [-12.98, 4.44, 29.42], [-12.98, 1.45, 29.42], [-14.91, 2.94, 29.43], [-14.8, 1.52, 27.49], [-14.78, 4.36, 27.46], [-13.05, 0.01, 27.52], [-3.26, 1.3, 43.22], [-3.26, 4.56, 43.22], [-1.32, 5.87, 43.25], [-1.32, 4.43, 41.3], [-1.32, 1.43, 41.3], [-3.26, 2.93, 41.36], [-3.26, 1.47, 39.32], [-3.26, 4.39, 39.32], [-5.2, 5.87, 39.3], [-5.2, 4.41, 37.33], [-1.32, 1.44, 37.33], [-3.26, 2.93, 37.33], [-3.26, 1.47, 35.33], [-3.26, 4.39, 35.33], [-1.32, 5.87, 35.33], [-1.32, 4.41, 33.34], [-5.2, 1.44, 33.34], [-3.26, 2.93, 33.34], [-3.27, 1.47, 31.33], [-3.27, 4.38, 31.33], [-1.33, 5.87, 31.35], [-1.28, 4.42, 29.36], [-1.29, 1.44, 29.36], [-3.24, 2.92, 29.34], [-3.19, 1.44, 27.36], [-3.17, 4.41, 27.36], [-1.19, 5.88, 27.34]], "largest_force_eV_per_A": 0.045}, "notes_on_the_results": {"warnings": ["CaSnF₆'s bare levels, and so the dipole, are those of its partly filled plane, and may be far from a real surface's. So may the line-up, where the crystals hardly bond.", "Alone, the slab of CaSnF₆ has rearranged, moving an atom of F by 1.5 Å. Its bare levels are that slab's, and the work is measured against it."]}, "run_times": ["structure search with the learned potential PET-MAD and D3 (228 atoms): 588 s on 16 vCPUs (AMD EPYC).", "r²SCAN+rVV10 potentials and edges of a bulk crystal in our DFT code, 2 runs (3 to 8 atoms): 6 s each on 16 vCPUs (AMD EPYC).", "HSE06 band edges of a bulk crystal in our DFT code, 2 runs (3 to 8 atoms): 5 to 7 s each on 16 vCPUs (AMD EPYC).", "r²SCAN+rVV10 relaxation of a slab in our DFT code, 3 runs (108 to 228 atoms): 33 to 1,252 s each on 16 vCPUs (Intel Xeon).", "r²SCAN+rVV10 single point of a slab in our DFT code, 3 runs (108 to 228 atoms): 54 to 502 s each on 16 vCPUs (Intel Xeon)."]}